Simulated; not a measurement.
{"series": "The wires of Al3Ti (D022) along [110]", "what_changes": "the diameter, and with it the cross-section's shape and any surplus element", "about": "These values are gathered from the members' own records, and the series may have further members that aren't given here. A pair of members is compared in the methods that have both. The methods disagree on it if two put it in opposite orders, each by more than any stated margin, and it's otherwise too close to tell if one is within that margin. Signs are counted likewise. A percentage is null where the mean size is within the margin. Agreement between methods doesn't show that they're right.", "quantities": [{"quantity": "the ballistic conductance per area along [110], in 1/(fΩ m²)", "methods_and_checks": ["Plane-wave DFT in VASP, for perfect, free-standing cuts through the crystal, relaxed in r²SCAN in their shortest repeat, and scaled to each other method's lattice. Sizes are nominal. The ballistic conductance counts the open channels at 300 K, and isn't a resistivity. It hasn't been checked against measurements."], "members": [{"member": "0.47 nm, of Al4Ti2", "note": "In PBEsol the structure from r²SCAN's first relaxation is over 10 meV lower than this one, and has a conductance that differs by over a tenth. So any agreement between the methods rests on this structure. An atom moved by 0.6 Å from the ideal cut, so this has partly rebuilt itself, and may no longer have the named faces or the crystal's packing. It has moments in r²SCAN, unlike the bulk in these runs. r²SCAN tends to overestimate a metal's moments, so they may be too large or spurious. In r²SCAN two starts ended in different states of the spins, and this is the lowest that we found. In r²SCAN, PBEsol and RPBE it has a gap, so only thermal carriers conduct, and their number is very unsure, as these functionals usually underestimate gaps. The work function is then counted from within that gap. In PBEsol two starts ended in different states of the spins. ", "r²SCAN": 0.0018, "PBEsol": 0.118, "RPBE": 0.0205}, {"member": "0.61 nm, of Al7Ti3", "note": "It has moments in r²SCAN, unlike the bulk in these runs. r²SCAN tends to overestimate a metal's moments, so they may be too large or spurious. In r²SCAN the conductance changes by over half within 0.1 eV of the chemical potential, so a small error in the levels would move it much.", "r²SCAN": 0.362, "PBEsol": 0.803, "RPBE": 0.731}, {"member": "0.86 nm, of Al15Ti5", "note": "It has moments in r²SCAN, unlike the bulk in these runs. r²SCAN tends to overestimate a metal's moments, so they may be too large or spurious. In r²SCAN a start from larger moments didn't settle or gave no result.", "r²SCAN": 0.342, "PBEsol": 0.472, "RPBE": 0.471}, {"member": "0.94 nm, of Al18Ti6", "note": "It has moments in r²SCAN, unlike the bulk in these runs. r²SCAN tends to overestimate a metal's moments, so they may be too large or spurious. In r²SCAN two starts ended in different states of the spins, and this is the lowest that we found.", "r²SCAN": 0.267, "PBEsol": 0.402, "RPBE": 0.33}, {"member": "1.33 nm, of Al36Ti12", "note": "It has moments in r²SCAN, unlike the bulk in these runs. r²SCAN tends to overestimate a metal's moments, so they may be too large or spurious.", "r²SCAN": 0.269, "PBEsol": 0.341, "RPBE": 0.291}], "agreement": {"margin": 0.01, "all methods": {"on_each_member's_sign": {"agree": 4, "disagree": 0, "too_close_to_tell": 1}, "on_each_pair's_order": {"agree": 9, "disagree": 0, "too_close_to_tell": 1}}, "PBEsol against r²SCAN": {"on_each_member's_sign": {"agree": 4, "disagree": 0, "too_close_to_tell": 1}, "on_each_pair's_order": {"agree": 9, "disagree": 0, "too_close_to_tell": 1}, "mean_difference": 0.179, "mean_absolute_difference_as_percent_of_the_mean_size": 72.0, "mean_absolute_difference_in_changes_between_members_as_percent_of_their_mean_size": 95.1}, "RPBE against r²SCAN": {"on_each_member's_sign": {"agree": 4, "disagree": 0, "too_close_to_tell": 1}, "on_each_pair's_order": {"agree": 9, "disagree": 0, "too_close_to_tell": 1}, "mean_difference": 0.12, "mean_absolute_difference_as_percent_of_the_mean_size": 48.5, "mean_absolute_difference_in_changes_between_members_as_percent_of_their_mean_size": 101.5}}}, {"quantity": "the excess energy over the bulk and any surplus element, for the nominal surface, in J/m²", "methods_and_checks": ["Plane-wave DFT in VASP, for perfect, free-standing cuts through the crystal, relaxed in r²SCAN in their shortest repeat, and scaled to each other method's lattice. Sizes are nominal. The ballistic conductance counts the open channels at 300 K, and isn't a resistivity. It hasn't been checked against measurements."], "members": [{"member": "0.47 nm, of Al4Ti2", "note": "In PBEsol the structure from r²SCAN's first relaxation is over 10 meV lower than this one, and has a conductance that differs by over a tenth. So any agreement between the methods rests on this structure. An atom moved by 0.6 Å from the ideal cut, so this has partly rebuilt itself, and may no longer have the named faces or the crystal's packing. It has moments in r²SCAN, unlike the bulk in these runs. r²SCAN tends to overestimate a metal's moments, so they may be too large or spurious. In r²SCAN two starts ended in different states of the spins, and this is the lowest that we found. In r²SCAN, PBEsol and RPBE it has a gap, so only thermal carriers conduct, and their number is very unsure, as these functionals usually underestimate gaps. The work function is then counted from within that gap. In PBEsol two starts ended in different states of the spins. ", "r²SCAN": 1.89, "PBEsol": 2.04, "RPBE": 1.66}, {"member": "0.61 nm, of Al7Ti3", "note": "It has moments in r²SCAN, unlike the bulk in these runs. r²SCAN tends to overestimate a metal's moments, so they may be too large or spurious. In r²SCAN the conductance changes by over half within 0.1 eV of the chemical potential, so a small error in the levels would move it much.", "r²SCAN": 2.02, "PBEsol": 2.14, "RPBE": 1.75}, {"member": "0.86 nm, of Al15Ti5", "note": "It has moments in r²SCAN, unlike the bulk in these runs. r²SCAN tends to overestimate a metal's moments, so they may be too large or spurious. In r²SCAN a start from larger moments didn't settle or gave no result.", "r²SCAN": 1.83, "PBEsol": 1.92, "RPBE": 1.58}, {"member": "0.94 nm, of Al18Ti6", "note": "It has moments in r²SCAN, unlike the bulk in these runs. r²SCAN tends to overestimate a metal's moments, so they may be too large or spurious. In r²SCAN two starts ended in different states of the spins, and this is the lowest that we found.", "r²SCAN": 1.82, "PBEsol": 1.91, "RPBE": 1.57}, {"member": "1.33 nm, of Al36Ti12", "note": "It has moments in r²SCAN, unlike the bulk in these runs. r²SCAN tends to overestimate a metal's moments, so they may be too large or spurious.", "r²SCAN": 1.82, "PBEsol": 1.9, "RPBE": 1.57}], "agreement": {"margin": 0.03, "all methods": {"on_each_member's_sign": {"agree": 5, "disagree": 0}, "on_each_pair's_order": {"agree": 7, "disagree": 0, "too_close_to_tell": 3}}, "PBEsol against r²SCAN": {"on_each_member's_sign": {"agree": 5, "disagree": 0}, "on_each_pair's_order": {"agree": 7, "disagree": 0, "too_close_to_tell": 3}, "mean_difference": 0.106, "mean_absolute_difference_as_percent_of_the_mean_size": 5.7, "mean_absolute_difference_in_changes_between_members_as_percent_of_their_mean_size": 36.2}, "RPBE against r²SCAN": {"on_each_member's_sign": {"agree": 5, "disagree": 0}, "on_each_pair's_order": {"agree": 7, "disagree": 0, "too_close_to_tell": 3}, "mean_difference": -0.25, "mean_absolute_difference_as_percent_of_the_mean_size": 13.3, "mean_absolute_difference_in_changes_between_members_as_percent_of_their_mean_size": 17.0}}}]}